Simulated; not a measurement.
{"property": "local vibrational modes of a defect", "host": "α-Al₂O₃", "formula": "Al2O3", "defect": "Si on a site of Al paired with a vacancy of Al", "symbol": "Si_Al–v_Al", "charge": "0", "space_group_of_the_host": "R-3c", "series": ["Local modes of Si on a site of Al paired with another defect, in α-Al₂O₃", "Local modes of Si_Al–v_Al in α-Al₂O₃, by charge", "Local modes of Si_Al–v_Al(0) across hosts"], "method": "Every value is calculated by DFT, and not measured, in the plane-wave PAW program VASP 6.6.1, and is in the meta-GGA r²SCAN unless it's under another method's name. The cell has 80 sites, on the lattice of r²SCAN in our DFT code, with one mean-value k-point, a cutoff of 500 eV and the PAW files Al, O_GW_new and Si. Each run began with a rough one in PBEsol. The form and spin that it starts from were the lowest at this charge in HSE06, in a search of many sites, shapes and spins in our DFT code, on an earlier build, in which this charge is stable for some Fermi levels. That leaves out states whose carrier spreads into the host's bands. Such a search misses a lower form in about 4% of cases. r²SCAN relaxed that start, and moved the light atom (Si#1) by ±0.02 Å along three axes. The other force constants began as the perfect supercell's in r²SCAN, with guessed springs for new bonds. Those that a local mode needs were then calculated, by further moves along it, until at least 95% of it lay along calculated moves. That analysis is by our own code. To compare methods, the screened hybrid HSE06 and the GGAs PBEsol and RPBE were each set to relax the defect in that cell, and to move one light atom there along its stiffest axis. All keep that one lattice. Each method's own would change its values. There is no dispersion term, spin–orbit coupling, temperature or zero-point expansion of the lattice.", "lab_check": "For modes of heavier atoms, r²SCAN passed a check against 45 measured lines in semiconductors, with none in an oxide. It found no mode for one. Its harmonic values of the rest were 2.0% off on average and 9% at worst, and its changes between defects in one host were 8% off, with the right sign in 269 of the 270 that were over 3%. HSE06 was about 2% off, and PBEsol and RPBE 3 to 4% too low. Over both H and heavier atoms, 45 isotope shifts were 4.6% off. Most of the measured lines were read in abstracts, reviews and tables, and no mode in a gap of the host's bands was among them.", "known_error": "In 95 defects in oxides, nitrides and other crystals with wide gaps, a cell of about twice this size changed local modes by 0.5% on average and 2.6% at most, but for one that relaxed otherwise. A 2×2×2 k-mesh changed those of about 120 defects by 0.2% on average and 3% at most. Harder PAW files at 950 eV changed 115 defects' modes by 0.5% on average and 7% at most. Moving every atom changed three defects' by at most 0.2%. A mode near a band's edge can count as local in one cell and not in another, and one can be missed if it's weakly localised, above all in a gap, or if it lies mostly on a displaced neighbour. Under 1,000 cm⁻¹ HSE06's values, which come from its forces, are now and then rough. ", "definitions": "A local mode here lies outside the perfect crystal's phonon bands (over 1% above their top, or in a gap and 2.5% clear of them), and has at least 30% of its kinetic energy on the light atoms and their neighbours. The defect's other atoms may have modes of their own, which are given apart, and only where they were calculated and lie over 2% above the bands. The point group is that of the atoms within about 3 Å of the defect, to 0.05 Å. Modes that it makes degenerate are given as one, at their mean, since the cell's shape and its k-points can split them, and can lower the point group too. Wavenumbers are harmonic unless they're called anharmonic, and are for each element's commonest isotope. Whether a mode shows in infrared absorption or Raman scattering isn't calculated. A light atom's force constants and own wavenumbers are with every other atom held, along its three principal axes, and aren't lines of a spectrum. Its quartiles are those of the wavenumbers among which its kinetic energy along that axis is shared once all atoms move. Inside the host's bands these are rough, since they rest mostly on the perfect crystal's force constants, and are no sharp lines. A small v is a vacancy.", "structure_in_r²SCAN": {"shape": "One Si lies on a 6-fold site of Al, with 6 O at 1.76 to 1.88 Å. A 6-fold site of Al is empty, 2.43 Å from the Si.", "point_group": "C3", "atoms_Å": {"Si#1": "0.000 0.000 0.000", "O#2": "0.736 1.274 0.959", "O#3": "0.729 -1.276 0.963", "O#4": "-1.474 0.002 0.964", "O#5": "1.570 0.098 -1.026", "O#6": "-0.873 1.310 -1.026", "O#7": "-0.701 -1.411 -1.026", "O#8": "-0.795 1.634 3.310", "O#9": "1.802 -0.128 3.312", "O#10": "-1.022 -1.530 3.305"}, "largest_force_left_eV/Å": 0.007}, "electrons_in_r²SCAN": {"net_spin_μB": 2, "moments_in_the_atoms'_spheres_μB": {"O#8": 0.42, "O#9": 0.36, "O#10": 0.52}, "least_gap_within_one_spin_at_the_k_point_eV": 0.44, "energies_of_other_net_spins_above_it_unrelaxed_eV": {"0 μB, with every electron paired (opposed spins weren't tried, and may lie lower)": 0.74, "4 μB": 7.69}}, "top_of_the_host's_phonon_bands_in_r²SCAN": "877 cm⁻¹, from the force constants of a perfect cell of 190 sites. Those lack the long-range field of the longest longitudinal optical waves, which may lie higher, or in a gap. Without that field a gap among the optical bands can also close, and a mode in it then isn't listed.", "local_modes": "In r²SCAN none was found about Si#1, whose motion is shared among the host's own modes, or only weakly localised.", "light_atoms_in_r²SCAN": [{"atom": "Si#1", "neighbours_Å": {"O#2": 1.756, "O#3": 1.757, "O#4": 1.761, "O#5": 1.878, "O#6": 1.879, "O#7": 1.88}, "principal_axes": [{"axis": "-0.31 -0.95 -0.02", "force_constant_eV/Å²": 28.9, "own_wavenumber_cm⁻¹": 530, "quartiles_cm⁻¹": [320, 530, 620]}, {"axis": "-0.95 0.31 -0.02", "force_constant_eV/Å²": 28.2, "own_wavenumber_cm⁻¹": 523, "quartiles_cm⁻¹": [320, 520, 620]}, {"axis": "-0.02 -0.02 1.00", "force_constant_eV/Å²": 22.5, "own_wavenumber_cm⁻¹": 467, "quartiles_cm⁻¹": [300, 420, 540]}]}], "own_wavenumber_of_Si#1_along_its_stiffest_axis": {"by_method_cm⁻¹": {"r²SCAN": 530, "HSE06": 540, "PBEsol": 499, "RPBE": 502}, "methods'_range_as_%_of_their_mean": 7.8}, "bonds_by_method_Å": {"mean from Si#1 to O#2, O#3 and O#4": {"r²SCAN": 1.758, "HSE06": 1.757, "PBEsol": 1.766, "RPBE": 1.767}}, "host_crystal": {"primitive_cell_Å": ["-4.7596 0.0000 0.0000", "2.3798 -4.1219 0.0000", "-2.3798 1.3740 4.3321"], "supercell_matrices": {"80 sites": [[-2, -2, 0], [-2, 0, 0], [0, 0, -2]]}}, "run_times": ["r²SCAN relaxation, force constants and local modes, in VASP, in the small cell (79 atoms): 1,976 s on 16 vCPUs (Intel Xeon).", "HSE06 relaxation and displacements, in VASP, in the small cell, begun again by direct minimisation as density mixing had failed (79 atoms): 4,301 s on 32 vCPUs (Intel Xeon).", "PBEsol relaxation and displacements, in VASP, in the small cell (79 atoms): 394 s on 16 vCPUs (AMD EPYC).", "RPBE relaxation and displacements, in VASP, in the small cell (79 atoms): 581 s on 16 vCPUs (AMD EPYC).", "r²SCAN single point at another spin, in VASP, in the small cell, 2 runs (79 atoms): 164 to 172 s each on 16 vCPUs (AMD EPYC)."]}